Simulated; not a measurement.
{"series": "Defects on a site of Al in α-Al2O3, at the charge +1", "what_changes": "the guest", "about": "These values are gathered from the members' own records, and the series may have further members that aren't given here. A pair of members is compared in the methods that have both. The methods disagree on it if two put it in opposite orders, each by more than any stated margin, and it's otherwise too close to tell if one is within that margin. Signs are counted likewise. A percentage is null where the mean size is within the margin. Agreement between methods doesn't show that they're right.", "quantities": [{"quantity": "the relaxation volume with the Fermi level tied to the conduction band's edge, in Å³", "methods_and_checks": ["Plane-wave PAW DFT, from supercells' stresses, with each method on its own lattice. Against measurements, and as a share of their mean size, HSE06 missed the volumes of 12 dopants in Si, Ge, GaAs and diamond by 20% on average, the pressure shifts of 16 levels in Si, Ge, GaAs and InP by 19%, and the traceless dipoles of 6 defects in Si and diamond by 26%, with every clear sign right. Most of those levels' shifts are largely the band's own. No other host was checked, and so no oxide or nitride."], "members": [{"member": "Be on a site of Al", "HSE06": 9.9, "DD-r²SCAN": 9.9, "r²SCAN": 9.1}, {"member": "Bi on a site of Al", "HSE06": 22.9, "DD-r²SCAN": 22.2, "r²SCAN": 23.1}, {"member": "C on a site of Al", "HSE06": 10.5, "DD-r²SCAN": 10.0, "r²SCAN": 10.2}, {"member": "Ca on a site of Al", "HSE06": 21.8, "DD-r²SCAN": 21.3, "r²SCAN": 21.0}, {"member": "Cd on a site of Al", "HSE06": 18.8, "DD-r²SCAN": 18.3, "r²SCAN": 18.8, "HSEsol": 18.0}, {"member": "Co on a site of Al", "HSE06": 8.2, "DD-r²SCAN": 8.0, "r²SCAN": 8.2}, {"member": "Cr on a site of Al", "HSE06": 10.1, "DD-r²SCAN": 9.9, "r²SCAN": 10.2}, {"member": "Fe on a site of Al", "HSE06": 8.7, "DD-r²SCAN": 8.5, "r²SCAN": 8.7}, {"member": "Ga on a site of Al", "HSE06": 12.7, "DD-r²SCAN": 12.6, "HSEsol": 12.2}, {"member": "Ge on a site of Al", "HSE06": 9.9, "DD-r²SCAN": 9.4, "r²SCAN": 9.8}, {"member": "Hf on a site of Al", "HSE06": 18.5, "DD-r²SCAN": 18.2, "r²SCAN": 18.2}, {"member": "Hg on a site of Al", "HSE06": 20.1, "DD-r²SCAN": 19.4, "r²SCAN": 20.3}, {"member": "In on a site of Al", "HSE06": 19.4, "DD-r²SCAN": 19.3, "HSEsol": 18.7}, {"member": "Ir on a site of Al", "HSE06": 14.8, "DD-r²SCAN": 14.7, "r²SCAN": 15.0}, {"member": "La on a site of Al", "HSE06": 26.8, "DD-r²SCAN": 26.9, "HSEsol": 25.8}, {"member": "Mg on a site of Al", "HSE06": 15.3, "DD-r²SCAN": 15.4, "HSEsol": 14.7}, {"member": "Mn on a site of Al", "HSE06": 9.5, "DD-r²SCAN": 9.3, "r²SCAN": 9.5}, {"member": "Mo on a site of Al", "HSE06": 16.2, "DD-r²SCAN": 16.1, "r²SCAN": 16.3}, {"member": "Nb on a site of Al", "HSE06": 17.4, "DD-r²SCAN": 17.3, "r²SCAN": 17.5}, {"member": "Ni on a site of Al", "HSE06": 7.9, "DD-r²SCAN": 7.5, "r²SCAN": 8.1}, {"member": "Os on a site of Al", "HSE06": 15.4, "DD-r²SCAN": 15.3, "r²SCAN": 15.5}, {"member": "Pb on a site of Al", "HSE06": 20.8, "DD-r²SCAN": 20.2, "r²SCAN": 21.0}, {"member": "Pd on a site of Al", "HSE06": 13.4, "DD-r²SCAN": 13.0, "r²SCAN": 13.7}, {"member": "Pt on a site of Al", "HSE06": 14.7, "DD-r²SCAN": 14.4, "r²SCAN": 15.0}, {"member": "Re on a site of Al", "HSE06": 16.2, "DD-r²SCAN": 16.1, "r²SCAN": 16.2}, {"member": "Rh on a site of Al", "HSE06": 13.4, "DD-r²SCAN": 13.2, "r²SCAN": 13.7}, {"member": "Ru on a site of Al", "HSE06": 14.2, "DD-r²SCAN": 14.0, "r²SCAN": 14.3}, {"member": "Sc on a site of Al", "HSE06": 17.7, "DD-r²SCAN": 17.8, "HSEsol": 17.1}, {"member": "Si on a site of Al", "HSE06": 5.7, "DD-r²SCAN": 5.5, "r²SCAN": 5.6}, {"member": "Sn on a site of Al", "HSE06": 17.2, "DD-r²SCAN": 16.8, "r²SCAN": 17.2}, {"member": "Ta on a site of Al", "HSE06": 17.8, "DD-r²SCAN": 17.6, "r²SCAN": 17.6}, {"member": "Tc on a site of Al", "HSE06": 15.2, "DD-r²SCAN": 15.1, "r²SCAN": 15.3}, {"member": "W on a site of Al", "HSE06": 17.0, "DD-r²SCAN": 16.8, "r²SCAN": 16.9}, {"member": "Y on a site of Al", "HSE06": 22.5, "DD-r²SCAN": 22.4, "HSEsol": 21.5}, {"member": "Zn on a site of Al", "HSE06": 12.8, "r²SCAN": 12.2, "HSEsol": 12.0}, {"member": "Zr on a site of Al", "HSE06": 18.6, "DD-r²SCAN": 18.4, "r²SCAN": 18.5}, {"member": "vanadium on a site of Al", "HSE06": 11.2, "DD-r²SCAN": 11.1, "r²SCAN": 11.3}], "agreement": {"margin": 0.7, "all methods": {"on_each_member's_sign": {"agree": 37, "disagree": 0}, "on_each_pair's_order": {"agree": 597, "disagree": 0, "too_close_to_tell": 69}}, "DD-r²SCAN against HSE06": {"on_each_member's_sign": {"agree": 36, "disagree": 0}, "on_each_pair's_order": {"agree": 573, "disagree": 0, "too_close_to_tell": 57}, "mean_difference": -0.236, "mean_absolute_difference_as_percent_of_the_mean_size": 1.7, "mean_absolute_difference_in_changes_between_members_as_percent_of_their_mean_size": 4.1}, "r²SCAN against HSE06": {"on_each_member's_sign": {"agree": 31, "disagree": 0}, "on_each_pair's_order": {"agree": 419, "disagree": 0, "too_close_to_tell": 46}, "mean_difference": -0.0258, "mean_absolute_difference_as_percent_of_the_mean_size": 1.3, "mean_absolute_difference_in_changes_between_members_as_percent_of_their_mean_size": 5.6}, "HSEsol against HSE06": {"on_each_member's_sign": {"agree": 8, "disagree": 0}, "on_each_pair's_order": {"agree": 26, "disagree": 0, "too_close_to_tell": 2}, "mean_difference": -0.75, "mean_absolute_difference_as_percent_of_the_mean_size": 4.1, "mean_absolute_difference_in_changes_between_members_as_percent_of_their_mean_size": 3.9}}}]}